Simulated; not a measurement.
{"material": "Cmcm Zr₃AlN(001) on P4/nmm SrHBr(001)", "family": "metals on semiconductors and insulators", "design": {"substrate": "SrHBr", "film": "Zr3AlN", "fit": 1}, "method": "One abrupt interface between two stoichiometric slabs in vacuum, at 0 K, with the film strained to the substrate. Indices are on the axes of each space group's standard setting. Each crystal was relaxed beforehand in r²SCAN+rVV10 in VASP. The learned potential PET-MAD ranked its faces and endings, and with D3 chose the arrangement, and but for magnetic metals and some other magnets set the film's thinning and inner displacements and each slab's far face, which DFT holds as they are. r²SCAN+rVV10 in our DFT code (PAW, 480 eV, dipole correction) relaxed up to 6 Å on each side of the interface, and the same atoms of each slab alone, for up to three pairs of endings. The values are those of the pair with the highest work of separation less the cost of its two cuts, which is the potential's less what the bare slabs gain in DFT. Band edges are those of the unstrained bulk crystals in HSE06, plus any spin–orbit shift from r²SCAN in VASP, lined up by the atoms' potentials in each slab's middle, and followed to the interface along any field there.", "check_against_measurements": {"summary": "The barriers were compared with published measurements on 249 pairs, whatever face was measured and with a pair's two barriers related by its measured gap, and were 0.45 eV off for electrons and 0.53 for holes (root mean square), with the largest misses on wide gaps. Their differences between two substrates under one metal beat predicting none, though for electrons only narrowly without the gaps of over 5 eV, but those between two metals on one substrate didn't: they were 0.44 eV off against 0.38, though 70% of those measured at 0.2 eV or more had the right sign. The works were compared with those of 62 pairs, mostly from liquid drops on ceramics or glass and then raised by 28% (the median by which the solid metals' calculated surface energies exceed their liquids' measured surface tensions), and were 0.76 J/m² too high on average, most of all on nitrides, SiC and diamond, and their differences were worse than predicting none (1.04 against 0.54 J/m²). The dipole is unchecked. Where two metals' barriers were calculated to differ by 0.65 eV or more, the measured difference was typically a third of that, so a ranking of metals is the calculation's, and may not hold in real contacts. The 25 electron barriers that were calculated at 0.6 eV or less, with 1.5 eV or more for holes, were 0.5 eV too low on average. About a fifth of the library was added after this comparison: most of its magnets, ordered alloys and semimetals, every crystal of over 24 atoms, and those with Pr, Nd or a noble gas. Eleven electron barriers with those metals, seven of them Cr's, were then 0.77 eV off, or 0.43 without Cr on BN, which was 2.2 eV too low. Three more were stopped unfinished.", "properties": {"electron barrier": {"bar": "missed, with an error in a change of substrate of 0.63 eV, against a bar of 0.40 and 1.31 for predicting no change", "least_change_taken_as_resolved": "0.65 eV"}, "hole barrier": {"bar": "missed, with an error in a change of substrate of 0.80 eV, against a bar of 0.40 and 1.71 for predicting no change", "least_change_taken_as_resolved": "0.8 eV"}}, "failed": {"a barrier's change between two metals on one substrate": "an error of 0.44 eV, against a bar of 0.40 and 0.38 for predicting no change", "work of separation": "an error in a change of 1.04 J/m², against a bar of 0.45 and 0.54 for predicting no change"}}, "known_limit": "Against measurements of liquid metals on crystals with a gap, this method's works of separation did worse than predicting no change. They are those of ideal, clean faces, and can be many times the measured ones, above all on diamond, SiC and nitrides.", "warnings": ["Nothing tests how far the two crystals would react in time, or whether this interface could be grown. Other faces, endings or oxygen contents can give very different values."], "substrate": {"formula": "SrHBr", "space_group": "P4/nmm", "lattice_lengths_A": [4.213, 4.213, 7.243], "face": "(001)", "cells_in_the_ending": 1, "outer_planes_before_relaxing": "Br, Sr at 1.2 Å, H₂ at 2.5 Å", "on_the_relaxed_bare_face": "each element's outermost atom lies at a depth of 0.0 Å for Br, 1.3 Å for Sr and 2.6 Å for H", "hse06_gap_eV": 4.78, "r2scan_rvv10_gap_without_spin_orbit_coupling_eV": 4.16, "spin_orbit_coupling_included": true, "bare_ionisation_energy_eV": 6.94, "bare_electron_affinity_eV": 2.17}, "film": {"formula": "Zr3AlN", "space_group": "Cmcm", "lattice_lengths_A": [3.361, 11.527, 8.983], "face": "(001)", "cells_in_the_ending": 1, "outer_planes_before_relaxing": "Zr, N at 0.4 Å, Zr at 0.8 Å, ZrAl at 2.6 Å", "on_the_relaxed_bare_face": "each element's outermost atom lies at a depth of 0.0 Å for Zr, 0.2 Å for N and 2.5 Å for Al", "note": "The lattice lengths are the unstrained crystal's, and the bare levels the strained film's.", "bare_work_function_eV": 3.55}, "fit": "7 cells of Zr₃AlN(001) on 8 of SrHBr(001), with [010] along [1-10], in 142.0 Å² and 249 atoms; the film is strained by +3.4% and +1.3% in the plane and −1.6% along its normal", "values": {"electron_barrier_eV": 0.69, "hole_barrier_eV": 4.09, "work_of_separation_J_per_m2": 0.54, "shortest_distance_across_A": 2.83, "interface_dipole_eV": 0.7}, "standard_errors": {}, "definitions": {"electron_barrier_eV": "The substrate's conduction edge less the Fermi level.", "hole_barrier_eV": "The Fermi level less the substrate's valence edge.", "work_of_separation_J_per_m2": "The energy to part the interface into two relaxed slabs, with the film still strained.", "shortest_distance_across_A": "The shortest distance between an atom of the substrate and one of the film.", "interface_dipole_eV": "How far joining raises the film's levels against the substrate's, from where a common vacuum level puts them."}, "search": ["the learned potential PET-MAD, with D3's dispersion, relaxed 32 placings of 2 pairs of endings, and has a work of separation of 0.61 J/m² for this one", "SrHBr ends, before relaxing and in one cell of its face, in Br, Sr at 1.2 Å, H₂ at 2.5 Å", "Zr₃AlN ends, before relaxing and in one cell of its face, in Zr, N at 0.4 Å, Zr at 0.8 Å, ZrAl at 2.6 Å"], "other_endings": ["in the same DFT with Zr₃AlN ending in ZrAl, Zr at 1.9 Å, N at 2.2 Å, Zr at 2.6 Å, which ranks 0.10 J/m² behind: electron barrier 0.88 eV, hole barrier 3.90 eV, dipole +0.86 eV and work of separation 0.44 J/m², with a bare work function of 3.91 eV for Zr₃AlN and Zr–Br nearest across (its joined cell's furthest atom, of Al, moved 0.32 Å)"], "bonding": "shortest distance across 2.83 Å (Zr–Br, the film's atom first); contacts within 1.17 times their covalent radii and 0.7 Å of both atoms' shortest: Zr–Br 9.9 per nm² at 2.83–3.26 Å", "structure": {"cell_A": [[-8.426, 8.426, 0.0], [-4.213, -12.64, 0.0], [0.0, 0.0, 48.0]], "symbols": "Br Sr H H Sr Br Br Sr H H Sr Br Br Sr H H Sr Br Br Sr H H Sr Br Br Sr H H Sr Br Br Sr H H Sr Br Br Sr H H Sr Br Br Sr H H Sr Br Br Sr H H Sr Br Br Sr H H Sr Br Br Sr H H Sr Br Br Sr H H Sr Br Br Sr H H Sr Br Br Sr H H Sr Br Br Sr H H Sr Br Br Sr H H Sr Br Br Sr H H Sr Br Br Sr H H Sr Br Br Sr H H Sr Br Br Sr H H Sr Br Br Sr H H Sr Br Br Sr H H Sr Br Br Sr H H Sr Br Br Sr H H Sr Br Zr Al Zr N Zr Zr Al Zr N Zr Zr Al Zr N Zr Zr Al Zr N Zr Zr Al Zr N Zr Zr Al Zr N Zr Zr Al Zr N Zr Zr Al Zr N Zr Zr Al Zr N Zr Zr Al Zr N Zr Zr Al Zr N Zr Zr Al Zr N Zr Zr Al Zr N Zr Zr Al Zr N Zr Zr Al Zr N Zr Zr Al Zr N Zr Zr Al Zr N Zr Zr Al Zr N Zr Zr Al Zr N Zr Zr Al Zr N Zr Zr Al Zr N Zr", "substrate_atoms": 144, "positions_from_the_learned_potential_A": [[-6.32, -4.21, 7.3], [-8.43, -2.1, 8.57], [-8.42, -4.21, 9.91], [-6.32, -2.11, 9.91], [-6.33, -4.21, 11.26], [-8.43, -2.11, 12.44], [-6.32, -4.21, 14.63], [-8.43, -2.11, 15.79], [-8.43, -4.21, 17.16], [-6.32, -2.11, 17.16], [-6.32, -4.21, 18.52], [-8.43, -2.11, 19.68], [-6.32, -4.21, 21.88], [-8.44, -2.05, 23.01], [-8.48, -4.21, 24.25], [-6.26, -2.06, 24.38], [-6.38, -4.27, 25.44], [-8.34, -2.17, 26.72], [-6.32, 0.0, 7.3], [-8.43, 2.11, 8.57], [-8.42, 0.0, 9.91], [-6.32, 2.11, 9.91], [-6.33, 0.0, 11.26], [-8.43, 2.11, 12.44], [-6.32, 0.0, 14.63], [-8.43, 2.11, 15.79], [-8.43, 0.0, 17.16], [-6.32, 2.11, 17.16], [-6.32, 0.0, 18.52], [-8.43, 2.11, 19.68], [-6.32, 0.0, 21.88], [-8.44, 2.09, 22.97], [-8.42, 0.09, 24.51], [-6.34, 2.08, 24.39], [-6.29, 0.02, 25.72], [-7.88, 2.56, 27.49], [-6.32, 4.22, 7.3], [-8.43, 6.32, 8.57], [-8.42, 4.22, 9.91], [-6.32, 6.32, 9.91], [-6.33, 4.22, 11.26], [-8.43, 6.32, 12.44], [-6.32, 4.21, 14.63], [-8.43, 6.32, 15.79], [-8.43, 4.21, 17.16], [-6.32, 6.32, 17.16], [-6.32, 4.21, 18.52], [-8.43, 6.32, 19.68], [-6.32, 4.21, 21.88], [-8.48, 6.33, 23.01], [-8.47, 4.15, 24.38], [-10.54, -6.27, 24.25], [-6.26, 4.28, 25.44], [-8.36, 6.23, 26.72], [-10.53, 0.0, 7.3], [-4.21, -6.32, 8.57], [-4.21, -8.42, 9.91], [-2.11, -6.32, 9.91], [-10.54, 0.0, 11.26], [-4.21, -6.32, 12.44], [-10.53, 0.0, 14.63], [-4.21, -6.32, 15.79], [-4.21, -8.43, 17.16], [-2.11, -6.32, 17.16], [-10.53, 0.0, 18.52], [-4.21, -6.32, 19.68], [-10.53, 0.0, 21.88], [-4.17, -6.35, 23.01], [-4.16, -8.5, 24.4], [-10.47, 2.09, 24.5], [-10.51, 0.03, 25.91], [-4.45, -6.41, 26.7], [-2.11, -4.21, 7.3], [-4.21, -2.1, 8.57], [-4.21, -4.21, 9.91], [-2.11, -2.11, 9.91], [-2.11, -4.21, 11.26], [-4.21, -2.11, 12.44], [-2.11, -4.21, 14.63], [-4.21, -2.11, 15.79], [-4.21, -4.21, 17.16], [-2.11, -2.11, 17.16], [-2.11, -4.21, 18.52], [-4.21, -2.11, 19.68], [-2.11, -4.21, 21.88], [-4.2, -2.09, 22.97], [-4.18, -4.19, 24.39], [-2.19, -2.12, 24.51], [-2.12, -4.24, 25.73], [-4.69, -2.67, 27.5], [-2.11, 0.0, 7.3], [-4.21, 2.11, 8.57], [-4.21, 0.0, 9.91], [-2.11, 2.11, 9.91], [-2.11, 0.0, 11.26], [-4.21, 2.11, 12.44], [-2.11, 0.0, 14.63], [-4.21, 2.11, 15.79], [-4.21, 0.0, 17.16], [-2.11, 2.11, 17.16], [-2.11, 0.0, 18.52], [-4.21, 2.11, 19.68], [-2.11, 0.0, 21.88], [-4.19, 2.07, 23.01], [-4.2, -0.06, 24.5], [-6.25, -10.59, 24.4], [-2.13, -0.02, 25.9], [-4.14, 2.33, 26.69], [-6.32, -8.42, 7.3], [-8.43, -6.32, 8.57], [-8.42, -8.42, 9.91], [-6.32, -6.32, 9.91], [-6.33, -8.42, 11.26], [-8.43, -6.32, 12.44], [-6.32, -8.43, 14.63], [-8.43, -6.32, 15.79], [-4.21, 4.21, 17.16], [-6.32, -6.32, 17.16], [-6.32, -8.43, 18.52], [-8.43, -6.32, 19.68], [-6.32, -8.43, 21.88], [-8.44, -6.31, 22.85], [-8.41, -8.37, 24.22], [-6.37, -6.34, 24.22], [-6.33, -8.42, 25.48], [-8.49, -6.26, 26.84], [-10.53, -4.21, 7.3], [-4.21, -10.53, 8.57], [-12.64, -4.21, 9.91], [-10.54, -2.11, 9.91], [-10.54, -4.21, 11.26], [-4.21, -10.53, 12.44], [-10.53, -4.21, 14.63], [-4.21, -10.53, 15.79], [0.0, 0.0, 17.16], [-10.53, -2.11, 17.16], [-10.53, -4.21, 18.52], [-4.21, -10.53, 19.68], [-10.53, -4.21, 21.88], [-4.2, -10.54, 22.98], [-0.04, 0.03, 24.45], [-10.57, -2.06, 24.45], [-10.53, -4.21, 25.55], [-4.23, -10.53, 27.34], [-8.94, -3.42, 40.54], [-6.03, -3.93, 40.7], [-6.17, -6.2, 38.85], [-6.29, -8.48, 38.43], [-7.06, -2.9, 38.05], [-4.3, -5.65, 36.26], [-7.16, -5.2, 36.24], [-7.06, -2.89, 34.45], [-6.3, -8.47, 34.05], [-6.15, -6.21, 33.62], [-8.88, -3.46, 31.88], [-6.02, -3.91, 31.79], [-6.08, -6.28, 30.11], [-6.27, -8.5, 29.57], [-7.07, -2.86, 29.31], [-3.53, -6.43, 40.54], [-9.03, 1.49, 40.7], [-9.18, -0.78, 38.85], [-9.3, -3.06, 38.43], [-10.06, 2.52, 38.05], [-7.31, -0.23, 36.26], [-10.17, 0.22, 36.24], [-10.07, 2.52, 34.45], [-9.31, -3.05, 34.05], [-9.16, -0.79, 33.63], [-3.44, -6.52, 31.91], [-9.01, 1.47, 31.79], [-9.14, -0.83, 29.99], [-9.26, -3.14, 29.64], [-10.11, 2.44, 29.33], [-6.53, -1.01, 40.54], [-3.62, -1.52, 40.7], [-3.76, -3.79, 38.85], [-3.88, -6.07, 38.43], [-4.65, -0.49, 38.05], [-1.9, -3.24, 36.26], [-4.76, -2.79, 36.24], [-4.65, -0.49, 34.45], [-3.9, -6.06, 34.05], [-3.74, -3.81, 33.62], [-6.48, -1.06, 31.86], [-3.6, -1.54, 31.79], [-3.68, -3.88, 30.07], [-3.83, -6.11, 29.72], [-4.58, -0.44, 29.33], [-9.54, 4.4, 40.54], [-6.63, 3.89, 40.7], [-6.77, 1.63, 38.85], [-6.89, -0.65, 38.43], [-7.66, 4.92, 38.05], [-4.91, 2.18, 36.26], [-7.76, 2.62, 36.24], [-7.66, 4.93, 34.45], [-6.91, -0.64, 34.05], [-6.75, 1.61, 33.62], [-9.49, 4.36, 31.86], [-6.64, 3.89, 31.79], [-6.69, 1.55, 30.07], [-6.85, -0.67, 29.58], [-7.7, 4.94, 29.31], [-4.13, 1.39, 40.54], [-1.21, 0.88, 40.7], [-1.35, -1.38, 38.85], [-1.48, -3.66, 38.43], [-2.24, 1.91, 38.05], [-7.92, 7.59, 36.26], [-2.35, -0.38, 36.24], [-2.24, 1.92, 34.45], [-1.49, -3.65, 34.05], [-1.34, -1.4, 33.63], [-4.04, 1.32, 31.91], [-1.19, 0.87, 31.77], [-1.29, -1.42, 29.99], [-1.46, -3.7, 29.57], [-2.27, 1.89, 29.29], [-7.14, 6.81, 40.54], [-8.43, -6.34, 40.7], [-4.36, 4.04, 38.85], [-4.49, 1.75, 38.43], [-9.46, -5.31, 38.05], [-6.71, -8.06, 36.26], [-5.36, 5.03, 36.24], [-9.47, -5.3, 34.45], [-4.5, 1.76, 34.05], [-4.34, 4.02, 33.62], [-7.09, 6.75, 31.88], [-8.44, -6.33, 31.81], [-4.27, 3.95, 30.11], [-4.44, 1.7, 29.72], [-9.45, -5.32, 29.37], [-5.93, -8.84, 40.54], [-11.44, -0.92, 40.7], [-11.58, -3.19, 38.85], [-7.5, 7.17, 38.43], [-4.05, -8.32, 38.05], [-9.72, -2.64, 36.26], [-4.15, -10.62, 36.24], [-4.05, -8.31, 34.45], [-7.51, 7.18, 34.05], [-11.56, -3.21, 33.62], [-5.86, -8.91, 31.86], [-11.43, -0.94, 31.78], [-11.51, -3.26, 30.06], [-7.42, 7.13, 29.65], [-4.02, -8.28, 29.29]], "relaxed_positions_A": [[-6.32, -4.21, 7.3], [-8.43, -2.1, 8.57], [-8.42, -4.21, 9.91], [-6.32, -2.11, 9.91], [-6.33, -4.21, 11.26], [-8.43, -2.11, 12.44], [-6.32, -4.21, 14.63], [-8.43, -2.11, 15.79], [-8.43, -4.21, 17.16], [-6.32, -2.11, 17.16], [-6.32, -4.21, 18.52], [-8.43, -2.11, 19.68], [-6.32, -4.21, 21.88], [-8.42, -2.06, 23.07], [-8.47, -4.18, 24.28], [-6.27, -2.07, 24.4], [-6.39, -4.27, 25.62], [-8.4, -2.12, 26.73], [-6.32, 0.0, 7.3], [-8.43, 2.11, 8.57], [-8.42, 0.0, 9.91], [-6.32, 2.11, 9.91], [-6.33, 0.0, 11.26], [-8.43, 2.11, 12.44], [-6.32, 0.0, 14.63], [-8.43, 2.11, 15.79], [-8.43, 0.0, 17.16], [-6.32, 2.11, 17.16], [-6.32, 0.0, 18.52], [-8.43, 2.11, 19.68], [-6.32, 0.0, 21.88], [-8.42, 2.12, 23.02], [-8.4, 0.1, 24.49], [-6.36, 2.09, 24.43], [-6.31, 0.01, 25.83], [-8.02, 2.45, 27.41], [-6.32, 4.22, 7.3], [-8.43, 6.32, 8.57], [-8.42, 4.22, 9.91], [-6.32, 6.32, 9.91], [-6.33, 4.22, 11.26], [-8.43, 6.32, 12.44], [-6.32, 4.21, 14.63], [-8.43, 6.32, 15.79], [-8.43, 4.21, 17.16], [-6.32, 6.32, 17.16], [-6.32, 4.21, 18.52], [-8.43, 6.32, 19.68], [-6.32, 4.21, 21.88], [-8.47, 6.32, 23.08], [-8.46, 4.16, 24.41], [-10.56, -6.28, 24.29], [-6.26, 4.29, 25.64], [-8.43, 6.29, 26.74], [-10.53, 0.0, 7.3], [-4.21, -6.32, 8.57], [-4.21, -8.42, 9.91], [-2.11, -6.32, 9.91], [-10.54, 0.0, 11.26], [-4.21, -6.32, 12.44], [-10.53, 0.0, 14.63], [-4.21, -6.32, 15.79], [-4.21, -8.43, 17.16], [-2.11, -6.32, 17.16], [-10.53, 0.0, 18.52], [-4.21, -6.32, 19.68], [-10.53, 0.0, 21.88], [-4.19, -6.33, 23.09], [-4.18, -8.51, 24.37], [-10.45, 2.13, 24.49], [-10.53, 0.02, 25.86], [-4.37, -6.4, 26.66], [-2.11, -4.21, 7.3], [-4.21, -2.1, 8.57], [-4.21, -4.21, 9.91], [-2.11, -2.11, 9.91], [-2.11, -4.21, 11.26], [-4.21, -2.11, 12.44], [-2.11, -4.21, 14.63], [-4.21, -2.11, 15.79], [-4.21, -4.21, 17.16], [-2.11, -2.11, 17.16], [-2.11, -4.21, 18.52], [-4.21, -2.11, 19.68], [-2.11, -4.21, 21.88], [-4.22, -2.11, 23.01], [-4.19, -4.17, 24.42], [-2.21, -2.13, 24.48], [-2.12, -4.22, 25.82], [-4.58, -2.56, 27.43], [-2.11, 0.0, 7.3], [-4.21, 2.11, 8.57], [-4.21, 0.0, 9.91], [-2.11, 2.11, 9.91], [-2.11, 0.0, 11.26], [-4.21, 2.11, 12.44], [-2.11, 0.0, 14.63], [-4.21, 2.11, 15.79], [-4.21, 0.0, 17.16], [-2.11, 2.11, 17.16], [-2.11, 0.0, 18.52], [-4.21, 2.11, 19.68], [-2.11, 0.0, 21.88], [-4.21, 2.09, 23.1], [-4.23, -0.08, 24.49], [-6.24, -10.56, 24.37], [-2.13, 0.0, 25.86], [-4.12, 2.28, 26.67], [-6.32, -8.42, 7.3], [-8.43, -6.32, 8.57], [-8.42, -8.42, 9.91], [-6.32, -6.32, 9.91], [-6.33, -8.42, 11.26], [-8.43, -6.32, 12.44], [-6.32, -8.43, 14.63], [-8.43, -6.32, 15.79], [-4.21, 4.21, 17.16], [-6.32, -6.32, 17.16], [-6.32, -8.43, 18.52], [-8.43, -6.32, 19.68], [-6.32, -8.43, 21.88], [-8.45, -6.3, 22.94], [-8.42, -8.37, 24.27], [-6.37, -6.33, 24.26], [-6.33, -8.41, 25.57], [-8.49, -6.24, 26.69], [-10.53, -4.21, 7.3], [-4.21, -10.53, 8.57], [-12.64, -4.21, 9.91], [-10.54, -2.11, 9.91], [-10.54, -4.21, 11.26], [-4.21, -10.53, 12.44], [-10.53, -4.21, 14.63], [-4.21, -10.53, 15.79], [0.0, 0.0, 17.16], [-10.53, -2.11, 17.16], [-10.53, -4.21, 18.52], [-4.21, -10.53, 19.68], [-10.53, -4.21, 21.88], [-4.21, -10.53, 22.98], [-0.03, 0.05, 24.42], [-10.59, -2.07, 24.42], [-10.56, -4.19, 25.61], [-4.23, -10.53, 27.3], [-8.89, -3.47, 40.53], [-5.97, -3.98, 40.69], [-6.12, -6.25, 38.84], [-6.24, -8.53, 38.42], [-7.0, -2.95, 38.04], [-4.25, -5.7, 36.25], [-7.11, -5.25, 36.23], [-7.01, -2.94, 34.44], [-6.25, -8.52, 34.04], [-6.1, -6.26, 33.63], [-8.84, -3.53, 31.86], [-5.98, -3.96, 31.8], [-6.06, -6.3, 30.04], [-6.26, -8.51, 29.52], [-7.06, -2.93, 29.29], [-3.47, -6.48, 40.53], [-8.98, 1.43, 40.69], [-9.12, -0.83, 38.84], [-9.25, -3.11, 38.42], [-10.01, 2.46, 38.04], [-7.26, -0.28, 36.25], [-10.12, 0.17, 36.23], [-10.02, 2.47, 34.44], [-9.26, -3.1, 34.04], [-9.11, -0.85, 33.63], [-3.42, -6.54, 31.88], [-8.97, 1.42, 31.79], [-9.08, -0.88, 29.98], [-9.22, -3.17, 29.62], [-10.09, 2.39, 29.34], [-6.48, -1.07, 40.53], [-3.57, -1.58, 40.69], [-3.71, -3.84, 38.84], [-3.83, -6.12, 38.42], [-4.6, -0.54, 38.04], [-1.85, -3.29, 36.25], [-4.7, -2.84, 36.23], [-4.6, -0.54, 34.44], [-3.84, -6.11, 34.04], [-3.69, -3.86, 33.62], [-6.43, -1.09, 31.83], [-3.56, -1.59, 31.79], [-3.64, -3.92, 30.04], [-3.82, -6.14, 29.69], [-4.53, -0.47, 29.34], [-9.49, 4.35, 40.53], [-6.58, 3.84, 40.69], [-6.72, 1.58, 38.84], [-6.84, -0.71, 38.42], [-7.61, 4.87, 38.04], [-4.85, 2.12, 36.25], [-7.71, 2.57, 36.23], [-7.61, 4.88, 34.44], [-6.85, -0.69, 34.04], [-6.7, 1.56, 33.62], [-9.46, 4.3, 31.83], [-6.59, 3.85, 31.81], [-6.64, 1.51, 30.05], [-6.84, -0.69, 29.53], [-7.63, 4.93, 29.29], [-4.08, 1.34, 40.53], [-1.16, 0.83, 40.69], [-1.3, -1.43, 38.84], [-1.43, -3.72, 38.42], [-2.19, 1.86, 38.04], [-7.86, 7.54, 36.25], [-2.3, -0.44, 36.23], [-2.19, 1.87, 34.44], [-1.44, -3.7, 34.04], [-1.28, -1.45, 33.63], [-4.02, 1.3, 31.88], [-1.15, 0.85, 31.77], [-1.24, -1.48, 29.98], [-1.44, -3.71, 29.53], [-2.26, 1.85, 29.28], [-7.09, 6.76, 40.53], [-8.38, -6.39, 40.69], [-4.31, 3.98, 38.84], [-4.44, 1.7, 38.42], [-9.41, -5.36, 38.04], [-6.66, -8.11, 36.25], [-5.31, 4.98, 36.23], [-9.42, -5.35, 34.44], [-4.45, 1.71, 34.04], [-4.29, 3.97, 33.63], [-7.03, 6.71, 31.86], [-8.38, -6.39, 31.81], [-4.26, 3.93, 30.03], [-4.42, 1.69, 29.69], [-9.37, -5.43, 29.3], [-5.88, -8.89, 40.53], [-11.39, -0.97, 40.69], [-11.53, -3.24, 38.84], [-7.45, 7.12, 38.42], [-3.99, -8.37, 38.04], [-9.67, -2.69, 36.25], [-4.1, -10.67, 36.23], [-4.0, -8.36, 34.44], [-7.46, 7.13, 34.04], [-11.52, -3.25, 33.61], [-5.84, -8.93, 31.82], [-11.4, -0.98, 31.77], [-11.42, -3.34, 30.05], [-7.39, 7.09, 29.63], [-3.97, -8.3, 29.28]], "largest_force_eV_per_A": 0.019}, "run_times": ["structure search with the learned potential PET-MAD and D3 (249 atoms): 379 s on 16 vCPUs (AMD EPYC).", "r²SCAN+rVV10 potentials and edges of a bulk crystal in our DFT code (6 atoms): 4 s on 16 vCPUs (AMD EPYC).", "HSE06 band edges of a bulk crystal in our DFT code (6 atoms): 7 s on 16 vCPUs (AMD EPYC).", "r²SCAN+rVV10 relaxation of a slab in our DFT code, 5 runs (105 to 249 atoms): 109 to 1,897 s each on 16 vCPUs (AMD EPYC, Intel Xeon).", "r²SCAN+rVV10 single point of a slab in our DFT code, 2 runs (249 atoms): 741 to 865 s each on 60 vCPUs (Intel Xeon).", "r²SCAN+rVV10 single point of a slab in our DFT code, 3 runs (105 to 144 atoms): 139 to 160 s each on 16 vCPUs (AMD EPYC)."]}